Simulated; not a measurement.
{"formula": "Y7S", "space_group": "Cmcm", "property": "magnetic ground state among collinear orders", "method": {"name": "r²SCAN", "program": "dft", "known_error": "On metals with no moment on V to Ni or in an f shell in our tests, it told rightly whether a magnet has a net moment or is an antiferromagnet in 4 of 7, gave moments to 7 of 18 that have no magnetic order, and made weak magnets' moments several times too large. Its competing phases and elements may have used any of our builds. Put on one zero, their energies agreed within 0.13 meV per atom in nine of ten, but about one magnetic run in fifty ended in another state."}, "notes": ["The moments are spins alone, and a site's is that within a sphere whose radius is about 0.4 of its atom's shortest bond.", "A label such as Y1 counts that element's sites, in the structure's order."], "caution": "Some of these results are doubtful; see the notes after them.", "values": {"magnetic_order": "antiferromagnetic", "kind_of_order_is_decided_in_this_method": true, "net_moment_μB_per_formula_unit": 0.0, "site_moments_μB": {"Y1": [0.24, -0.24], "Y2": [0.08, -0.08], "Y3": [0.3, -0.3], "S": [0.04, -0.04]}, "list_of_orders": [{"order": "the ground state's order (spins opposed in all of the Y1–Y3 pairs at 3.76 Å)", "energy_meV_per_magnetic_atom": -31}, {"order": "spins opposed in all of the Y2–Y2 pairs at 3.48 Å, none of the Y2–Y3 pairs at 3.55 Å and all of the Y1–Y3 pairs at 3.76 Å", "energy_meV_per_magnetic_atom": -11.6}, {"order": "spins opposed in all of the Y2–Y4 pairs at 3.47 Å, none of the Y2–Y2 pairs at 3.48 Å, all of the Y2–Y3 pairs at 3.55 Å and none of the Y1–Y3 pairs at 3.76 Å", "energy_meV_per_magnetic_atom": 0}]}, "structure": {"cell": {"a": 3.763, "b": 12.372, "c": 20.528}, "sites": [["Y", "4c", 0, 0.0024, 0.25], ["Y", "8f", 0, 0.1395, 0.0254], ["Y", "8f", 0, 0.2772, 0.6632], ["Y", "8f", 0, 0.449, 0.1094], ["S", "4c", 0, 0.3303, 0.25]], "relaxed_in": "r²SCAN", "starting_structure": "a guess, made by putting other elements into a known structure and scaling its cell"}, "ground_state": {"method": "r²SCAN", "program": "dft", "energy_above_hull_meV_per_atom": 99}, "notes_on_the_results": {"notes": ["By their coarse meshes of k-points, the list's energies can be several meV off.", "The crystal's relaxation moved far from the starting structure.", "Spins are parallel out to 3.56 Å, and opposed in all of the Y1–Y3 pairs at 3.76 Å and in none of the Y1–Y1 pairs at 3.76 Å. The pairs that S bridges at over 140° are Y–S–Y at 5.41 Å (140°), all parallel. DFT often gives a metal weak moments that the real one lacks, so this one's may not be real.", "This is the lowest state found from 32 collinear starts. The list's distances and energies, per magnetic atom, are from rougher runs with fewer k-points, on one structure close to the final one. With the two compared states relaxed and with the full k-points, this state lies 16.6 meV per magnetic atom below parallel spins. The list leaves out further states, from +27 up. The atoms that count as magnetic here are 3/7 of the Y."]}}